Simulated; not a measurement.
{"material": "Mg", "structure_type": "space group I4/mmm", "space_group": "I4/mmm (139)", "method": "Plane-wave PAW DFT, on a perfect, fully ordered crystal. r²SCAN, PBEsol and RPBE each relaxed it at 0 K within its space group, and searched its primitive cell for a lower electronic or magnetic state. Each keeps its own lattice. The main method is r²SCAN, whose lattice and moments any further method takes, with no such search. Spin–orbit coupling is left out unless it's named. The values are thermal means at 295 K over the interpolated bands' Fermi surface, of both spins. ρλ is the resistivity times the mean free path if every state has the same path, and at equal specularity and reflection a lower one usually means that walls and grain boundaries cost less. Its mean is that of the mean conductivity. The ballistic conductance is per area of the named plane. Sheets are counted in the double-zone scheme where the space group sticks bands together. These values have no lab check of their own.", "conventional_cell_by_method": {"r²SCAN": {"a_A": 3.179, "c_A": 4.498, "relaxed_into_the_space_group": "Fm-3m (225)"}, "PBEsol": {"a_A": 3.6, "c_A": 3.4706}, "RPBE": {"a_A": 3.6777, "c_A": 3.5011}}, "primitive_cell_in_r²SCAN": {"vectors_A": [[-1.5895, 1.5895, 2.249], [1.5895, -1.5895, 2.249], [1.5895, 1.5895, -2.249]], "fractional_sites": [["Mg", 0.0, 0.0, 0.0]]}, "doubts": ["Some of these results are doubtful; see the notes after them."], "by_method": {"r²SCAN": {"rho_lambda_1e-16_ohm_m2": {"along a": 8.15, "along c": 8.19, "mean": 8.16}, "ballistic_conductance_1e15_S_m2": {"(001)": 0.92, "(100)": 0.921, "(110)": 0.923, "(101)": 0.921, "(111)": 0.922, "mean over all planes": 0.919}, "area_of_both_spins_per_A2": 37.5, "mean_speed_1e5_m_s": 13.0, "states_per_eV_and_atom": 0.426}, "PBEsol": {"rho_lambda_1e-16_ohm_m2": {"along a": 8.23, "along c": 8.7, "mean": 8.38}, "ballistic_conductance_1e15_S_m2": {"(001)": 0.852, "(100)": 0.886, "(110)": 0.899, "(101)": 0.889, "(111)": 0.902, "mean over all planes": 0.895}, "area_of_both_spins_per_A2": 36.5, "mean_speed_1e5_m_s": 12.5, "states_per_eV_and_atom": 0.423}, "RPBE": {"rho_lambda_1e-16_ohm_m2": {"along a": 8.4, "along c": 9.05, "mean": 8.6}, "ballistic_conductance_1e15_S_m2": {"(001)": 0.823, "(100)": 0.868, "(110)": 0.877, "(101)": 0.864, "(111)": 0.878, "mean over all planes": 0.872}, "area_of_both_spins_per_A2": 35.5, "mean_speed_1e5_m_s": 12.4, "states_per_eV_and_atom": 0.435}, "r²SCAN with spin–orbit coupling": {"rho_lambda_1e-16_ohm_m2": {"along a": 8.2, "along c": 8.16, "mean": 8.19}, "ballistic_conductance_1e15_S_m2": {"(001)": 0.921, "(100)": 0.917, "(110)": 0.919, "(101)": 0.918, "(111)": 0.919, "mean over all planes": 0.916}, "area_of_both_spins_per_A2": 37.3, "mean_speed_1e5_m_s": 13.0, "states_per_eV_and_atom": 0.425}, "LAK": {"rho_lambda_1e-16_ohm_m2": {"along a": 8.23, "along c": 8.28, "mean": 8.25}, "ballistic_conductance_1e15_S_m2": {"(001)": 0.911, "(100)": 0.912, "(110)": 0.914, "(101)": 0.911, "(111)": 0.913, "mean over all planes": 0.91}, "area_of_both_spins_per_A2": 37.1, "mean_speed_1e5_m_s": 13.1, "states_per_eV_and_atom": 0.417}, "TASK": {"rho_lambda_1e-16_ohm_m2": {"along a": 9.59, "along c": 9.61, "mean": 9.6}, "ballistic_conductance_1e15_S_m2": {"(001)": 0.786, "(100)": 0.782, "(110)": 0.787, "(101)": 0.783, "(111)": 0.784, "mean over all planes": 0.782}, "area_of_both_spins_per_A2": 31.9, "mean_speed_1e5_m_s": 12.9, "states_per_eV_and_atom": 0.368}, "HSE06": {"rho_lambda_1e-16_ohm_m2": {"along a": 7.84, "along c": 7.85, "mean": 7.85}, "ballistic_conductance_1e15_S_m2": {"(001)": 0.961, "(100)": 0.958, "(110)": 0.962, "(101)": 0.955, "(111)": 0.96, "mean over all planes": 0.956}, "area_of_both_spins_per_A2": 39.0, "mean_speed_1e5_m_s": 14.3, "states_per_eV_and_atom": 0.401}}, "mean_rho_lambda": {"range_across_methods_as_percent_of_their_mean": 21.0, "over_copper's_in_the_same_functional": {"r²SCAN": 1.24, "PBEsol": 1.28, "RPBE": 1.24, "r²SCAN with spin–orbit coupling": 1.24, "LAK": 1.25, "TASK": 1.46, "HSE06": 1.19}}, "sheets_in_r²SCAN_at_0_K_with_at_least_1_percent_of_the_area": [{"copies": 1, "form": "open", "percent_of_the_area": 52.0, "mean_speed_1e5_m_s": 12.4}, {"copies": 4, "form": "closed, around electrons", "percent_of_the_area": 48.0, "mean_speed_1e5_m_s": 13.5}], "percent_of_the_projected_states_within_0.1_eV_of_the_Fermi_level_in_r²SCAN": {"Mg s": 33, "Mg p": 66, "Mg d": 1}, "notes_on_the_results": {"doubts": ["In r²SCAN it relaxed from that space group into Fm-3m (225).", "In PBEsol its c axis is 23% shorter than in r²SCAN, so those two methods describe unlike structures, and the main one's needn't be the real one.", "In RPBE its c axis is 22% shorter than in r²SCAN, so those two methods describe unlike structures, and the main one's needn't be the real one.", "Its lattice has imaginary harmonic phonons at 295 K in PBEsol and RPBE, of up to 7.9i meV. Whether the real crystal keeps this structure wasn't calculated."]}, "run_times": ["r²SCAN relaxation of the crystal, with a search for lower electronic states, in the DFT code (1 atoms): 179 s on 32 vCPUs (AMD EPYC 9755).", "PBEsol relaxation of the crystal, with a search for lower electronic states, in the DFT code (1 atoms): 265 s on 32 vCPUs (Intel Xeon).", "RPBE relaxation of the crystal, with a search for lower electronic states, in the DFT code (1 atoms): 100 s on 32 vCPUs (AMD EPYC 9755).", "r²SCAN Fermi surface, in the DFT code (1 atoms): 12 s on 16 vCPUs (Intel Xeon 6975P-C).", "PBEsol Fermi surface, in the DFT code (1 atoms): 8 s on 16 vCPUs (Intel Xeon 6975P-C).", "RPBE Fermi surface, in the DFT code (1 atoms): 5 s on 16 vCPUs (Intel Xeon 6975P-C).", "r²SCAN with spin–orbit coupling Fermi surface, in the DFT code (1 atoms): 14 s on 16 vCPUs (Intel Xeon 6975P-C).", "LAK Fermi surface, in the DFT code (1 atoms): 4 s on 16 vCPUs (AMD EPYC 9R45).", "TASK Fermi surface, in the DFT code (1 atoms): 15 s on 16 vCPUs (Intel Xeon).", "HSE06 Fermi surface, in the DFT code (1 atoms): 20 s on 16 vCPUs (Intel Xeon)."]}